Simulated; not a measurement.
{"material": "P4₂/mnm MgF₂(100) on Pnnm InS(010)", "family": "junctions of semiconductors and insulators", "design": {"substrate": "InS", "film": "MgF2", "fit": 1}, "method": "One abrupt interface between two stoichiometric slabs in vacuum, at 0 K, with the film strained to the substrate. Indices are on the axes of each space group's standard setting. Each crystal was relaxed beforehand in r²SCAN+rVV10 in VASP. The learned potential PET-MAD ranked its faces and endings, and with D3 chose the arrangement, and but for magnetic metals and some other magnets set the film's thinning and inner displacements and each slab's far face, which DFT holds as they are. r²SCAN+rVV10 in our DFT code (PAW, 480 eV, dipole correction) relaxed up to 6 Å on each side of the interface, and the same atoms of each slab alone, for up to three pairs of endings. The values are those of the pair with the highest work of separation less the cost of its two cuts, which is the potential's less what the bare slabs gain in DFT. Band edges are those of the unstrained bulk crystals in HSE06, plus any spin–orbit shift from r²SCAN in VASP, lined up by the atoms' potentials in each slab's middle, and followed to the interface along any field there.", "check_against_measurements": {"summary": "The valence offsets were compared with published measurements on 103 pairs, whatever face was measured, and the conduction offsets on 40, many of them derived from measured gaps. They were 0.91 and 0.93 eV off (root mean square). Half of the valence offsets were within 0.38 eV, but 19 missed by over 1 eV, and the worst by 3.9 eV. Sorted afterwards, those with a face that is said to be made neutral by a partly filled plane, or with a warning of a field, did no better than predicting no change, and those with a gap of over 6 eV were about 1.2 eV off. The work and the dipole are unchecked. About a fifth of the library was added after this comparison: most of its magnets, ordered alloys and semimetals, every crystal of over 24 atoms, and those with Pr, Nd or a noble gas.", "properties": {"valence offset": {"bar": "missed, with a mean error in a change of 0.92 eV, against a bar of 0.35 and 1.76 for predicting no change", "least_change_taken_as_resolved": "0.95 eV"}, "conduction offset": {"bar": "missed, with a mean error in a change of 0.70 eV, against a bar of 0.35 and 1.42 for predicting no change", "least_change_taken_as_resolved": "0.95 eV"}}}, "warnings": ["Nothing tests how far the two crystals would react in time, or whether this interface could be grown. Other faces, endings or oxygen contents can give very different values."], "substrate": {"formula": "InS", "space_group": "Pnnm", "lattice_lengths_A": [4.488, 10.7, 3.954], "face": "(010)", "cells_in_the_ending": 1, "outer_planes_before_relaxing": "S, In at 0.4 Å, In at 2.9 Å", "on_the_relaxed_bare_face": "each element's outermost atom lies at a depth of 0.0 Å for S and 1.0 Å for In", "hse06_gap_eV": 1.89, "r2scan_rvv10_gap_without_spin_orbit_coupling_eV": 1.48, "spin_orbit_coupling_included": true, "bare_ionisation_energy_eV": 6.91, "bare_electron_affinity_eV": 5.02}, "film": {"formula": "MgF2", "space_group": "P4_2/mnm", "lattice_lengths_A": [4.586, 4.586, 3.027], "face": "(100)", "cells_in_the_ending": 1, "outer_planes_before_relaxing": "F, Mg at 0.9 Å, F at 1.8 Å, F at 2.3 Å", "on_the_relaxed_bare_face": "each element's outermost atom lies at a depth of 0.0 Å for F and 1.0 Å for Mg", "note": "The lattice lengths are the unstrained crystal's, and the bare levels the strained film's.", "hse06_gap_eV": 9.63, "r2scan_rvv10_gap_without_spin_orbit_coupling_eV": 8.14, "spin_orbit_coupling_included": false, "bare_ionisation_energy_eV": 11.63, "bare_electron_affinity_eV": 2.0}, "fit": "4 cells of MgF₂(100) on 3 of InS(010), with [010] along [100], in 53.2 Å² and 156 atoms; the film is strained by −2.0% and −2.1% in the plane and +2.4% along its normal", "values": {"valence_offset_eV": -4.92, "conduction_offset_eV": 2.83, "work_of_separation_J_per_m2": 0.72, "shortest_distance_across_A": 2.25, "interface_dipole_eV": -0.19, "alignment": "straddling (type I), with the lower conduction edge in InS and the higher valence edge in InS"}, "standard_errors": {}, "definitions": {"valence_offset_eV": "The film's valence edge less the substrate's.", "conduction_offset_eV": "The film's conduction edge less the substrate's.", "work_of_separation_J_per_m2": "The energy to part the interface into two relaxed slabs, with the film still strained.", "shortest_distance_across_A": "The shortest distance between an atom of the substrate and one of the film.", "interface_dipole_eV": "How far joining raises the film's levels against the substrate's, from where a common vacuum level puts them."}, "search": ["the learned potential PET-MAD, with D3's dispersion, relaxed 32 placings, and has a work of separation of 0.71 J/m² for this one", "InS ends, before relaxing and in one cell of its face, in S, In at 0.4 Å, In at 2.9 Å", "MgF₂ ends, before relaxing and in one cell of its face, in F, Mg at 0.9 Å, F at 1.8 Å, F at 2.3 Å"], "other_endings": [], "bonding": "shortest distance across 2.25 Å (F–In, the film's atom first); contacts within 1.17 times their covalent radii and 0.7 Å of both atoms' shortest: F–In 5.6 per nm² at 2.25–2.32 Å, Mg–S 3.8 per nm² at 2.56 Å", "structure": {"cell_A": [[0.0, 4.488, 0.0], [-11.863, 0.0, 0.0], [0.0, 0.0, 60.48]], "symbols": "S In In S S In In S S In In S S In In S S In In S S In In S S In In S S In In S S In In S S In In S S In In S S In In S S In In S S In In S S In In S F Mg F F Mg F F Mg F F Mg F F Mg F F Mg F F Mg F F Mg F F Mg F F Mg F F Mg F F Mg F F Mg F F Mg F F Mg F F Mg F F Mg F F Mg F F Mg F F Mg F F Mg F F Mg F F Mg F F Mg F F Mg F F Mg F F Mg F F Mg F F Mg F F Mg F F Mg F F Mg F", "substrate_atoms": 60, "positions_from_the_learned_potential_A": [[-5.95, 1.84, 7.66], [-7.93, 0.79, 8.64], [-7.91, 3.92, 11.07], [-5.93, 2.33, 11.41], [-7.91, 0.08, 13.5], [-5.93, 1.68, 13.86], [-5.93, 2.8, 16.41], [-7.91, 4.4, 16.77], [-5.93, 2.16, 18.85], [-7.91, 0.56, 19.21], [-7.91, 3.93, 21.76], [-5.93, 2.33, 22.12], [-7.91, 0.08, 24.2], [-5.93, 1.68, 24.56], [-5.93, 2.8, 27.11], [-7.91, 4.4, 27.47], [-5.93, 2.14, 29.56], [-7.91, 0.55, 29.94], [-7.92, 3.78, 32.46], [-5.91, 2.34, 32.98], [-1.99, 1.84, 7.66], [-3.97, 0.79, 8.64], [-3.95, 3.92, 11.07], [-1.98, 2.33, 11.41], [-3.95, 0.08, 13.5], [-1.98, 1.68, 13.86], [-1.98, 2.8, 16.41], [-3.95, 4.4, 16.77], [-1.98, 2.16, 18.85], [-3.95, 0.56, 19.21], [-3.95, 3.93, 21.76], [-1.98, 2.33, 22.12], [-3.95, 0.08, 24.2], [-1.98, 1.68, 24.56], [-1.98, 2.8, 27.11], [-3.95, 4.4, 27.47], [-1.99, 2.16, 29.54], [-3.96, 0.56, 29.93], [-3.93, 3.78, 32.44], [-1.92, 2.36, 32.89], [-9.9, 1.84, 7.66], [-0.02, 0.79, 8.64], [-11.86, 3.92, 11.07], [-9.89, 2.33, 11.41], [0.0, 0.08, 13.5], [-9.89, 1.68, 13.86], [-9.89, 2.8, 16.41], [0.0, 4.4, 16.77], [-9.89, 2.16, 18.85], [0.0, 0.56, 19.21], [0.0, 3.93, 21.76], [-9.89, 2.33, 22.12], [0.0, 0.08, 24.2], [-9.89, 1.68, 24.56], [-9.89, 2.8, 27.11], [0.0, 4.4, 27.47], [-9.87, 2.16, 29.54], [-0.0, 0.6, 29.89], [-0.0, 3.8, 32.31], [-9.95, 2.36, 32.9], [-1.52, 2.76, 52.82], [-3.0, 3.4, 51.84], [-1.52, 4.48, 51.01], [-3.0, 2.19, 50.32], [-1.52, 1.21, 49.46], [-3.0, 0.26, 48.58], [-1.52, 2.51, 47.99], [-3.0, 3.44, 47.1], [-1.52, 4.35, 46.18], [-3.0, 2.11, 45.66], [-1.52, 1.2, 44.75], [-3.0, 0.29, 43.83], [-1.52, 2.54, 43.32], [-3.0, 3.44, 42.4], [-1.52, 4.35, 41.49], [-3.0, 2.11, 40.97], [-1.52, 1.2, 40.05], [-2.98, 0.26, 39.16], [-1.49, 2.49, 38.51], [-2.98, 3.44, 37.69], [-1.54, 4.4, 36.7], [-3.03, 2.21, 36.11], [-1.58, 1.2, 35.18], [-3.27, 0.27, 34.39], [-4.49, 2.76, 52.82], [-5.97, 3.4, 51.84], [-4.48, 4.48, 51.01], [-5.97, 2.19, 50.32], [-4.48, 1.21, 49.46], [-5.97, 0.26, 48.58], [-4.48, 2.51, 47.99], [-5.97, 3.44, 47.1], [-4.48, 4.35, 46.18], [-5.97, 2.11, 45.66], [-4.48, 1.2, 44.75], [-5.97, 0.29, 43.83], [-4.48, 2.54, 43.32], [-5.97, 3.44, 42.4], [-4.48, 4.35, 41.49], [-5.97, 2.11, 40.97], [-4.48, 1.2, 40.05], [-5.96, 0.26, 39.21], [-4.46, 2.49, 38.59], [-5.96, 3.47, 37.78], [-4.46, 4.45, 36.96], [-5.97, 2.23, 36.3], [-4.57, 1.19, 35.46], [-5.98, 0.14, 34.8], [-7.45, 2.76, 52.82], [-8.93, 3.4, 51.84], [-7.45, 4.48, 51.01], [-8.93, 2.19, 50.32], [-7.45, 1.21, 49.46], [-8.93, 0.26, 48.58], [-7.45, 2.51, 47.99], [-8.93, 3.44, 47.1], [-7.45, 4.35, 46.18], [-8.93, 2.11, 45.66], [-7.45, 1.2, 44.75], [-8.93, 0.29, 43.83], [-7.45, 2.54, 43.32], [-8.93, 3.44, 42.4], [-7.45, 4.35, 41.49], [-8.93, 2.11, 40.97], [-7.45, 1.2, 40.05], [-8.95, 0.25, 39.17], [-7.47, 2.49, 38.59], [-8.96, 3.44, 37.71], [-7.48, 4.45, 36.98], [-8.9, 2.21, 36.12], [-7.38, 1.18, 35.5], [-8.66, 0.26, 34.4], [-10.42, 2.76, 52.82], [-0.04, 3.4, 51.84], [-10.42, 4.48, 51.01], [-0.04, 2.19, 50.32], [-10.42, 1.21, 49.46], [-0.04, 0.26, 48.58], [-10.42, 2.51, 47.99], [-0.04, 3.44, 47.1], [-10.42, 4.35, 46.18], [-0.04, 2.11, 45.66], [-10.42, 1.2, 44.75], [-0.04, 0.29, 43.83], [-10.42, 2.54, 43.32], [-0.04, 3.44, 42.4], [-10.42, 4.35, 41.49], [-0.04, 2.11, 40.97], [-10.42, 1.2, 40.05], [-0.04, 0.26, 39.11], [-10.44, 2.49, 38.52], [-0.04, 3.46, 37.59], [-10.39, 4.41, 36.71], [-0.03, 2.18, 36.02], [-10.34, 1.2, 35.18], [-0.02, 0.28, 34.32]], "relaxed_positions_A": [[-5.95, 1.84, 7.66], [-7.93, 0.79, 8.64], [-7.91, 3.92, 11.07], [-5.93, 2.33, 11.41], [-7.91, 0.08, 13.5], [-5.93, 1.68, 13.86], [-5.93, 2.8, 16.41], [-7.91, 4.4, 16.77], [-5.93, 2.16, 18.85], [-7.91, 0.56, 19.21], [-7.91, 3.93, 21.76], [-5.93, 2.33, 22.12], [-7.91, 0.08, 24.2], [-5.93, 1.68, 24.56], [-5.93, 2.8, 27.11], [-7.91, 4.4, 27.47], [-5.93, 2.14, 29.56], [-7.91, 0.54, 29.93], [-7.93, 3.74, 32.44], [-5.92, 2.32, 33.01], [-1.99, 1.84, 7.66], [-3.97, 0.79, 8.64], [-3.95, 3.92, 11.07], [-1.98, 2.33, 11.41], [-3.95, 0.08, 13.5], [-1.98, 1.68, 13.86], [-1.98, 2.8, 16.41], [-3.95, 4.4, 16.77], [-1.98, 2.16, 18.85], [-3.95, 0.56, 19.21], [-3.95, 3.93, 21.76], [-1.98, 2.33, 22.12], [-3.95, 0.08, 24.2], [-1.98, 1.68, 24.56], [-1.98, 2.8, 27.11], [-3.95, 4.4, 27.47], [-2.0, 2.17, 29.55], [-3.96, 0.55, 29.92], [-3.94, 3.75, 32.42], [-1.91, 2.36, 32.92], [-9.9, 1.84, 7.66], [-0.02, 0.79, 8.64], [-11.86, 3.92, 11.07], [-9.89, 2.33, 11.41], [0.0, 0.08, 13.5], [-9.89, 1.68, 13.86], [-9.89, 2.8, 16.41], [0.0, 4.4, 16.77], [-9.89, 2.16, 18.85], [0.0, 0.56, 19.21], [0.0, 3.93, 21.76], [-9.89, 2.33, 22.12], [0.0, 0.08, 24.2], [-9.89, 1.68, 24.56], [-9.89, 2.8, 27.11], [0.0, 4.4, 27.47], [-9.86, 2.17, 29.55], [-0.0, 0.62, 29.88], [-0.01, 3.8, 32.28], [-9.97, 2.36, 32.93], [-1.52, 2.76, 52.82], [-3.0, 3.4, 51.84], [-1.52, 4.48, 51.01], [-3.0, 2.19, 50.31], [-1.52, 1.21, 49.46], [-3.0, 0.26, 48.58], [-1.52, 2.51, 47.99], [-3.0, 3.44, 47.09], [-1.52, 4.35, 46.18], [-3.0, 2.11, 45.66], [-1.52, 1.2, 44.75], [-3.0, 0.29, 43.83], [-1.52, 2.54, 43.31], [-3.0, 3.44, 42.4], [-1.52, 4.35, 41.48], [-3.0, 2.11, 40.96], [-1.52, 1.2, 40.05], [-2.98, 0.25, 39.17], [-1.49, 2.5, 38.53], [-2.98, 3.44, 37.68], [-1.54, 4.4, 36.71], [-3.03, 2.19, 36.12], [-1.58, 1.18, 35.17], [-3.26, 0.26, 34.39], [-4.48, 2.76, 52.82], [-5.97, 3.4, 51.84], [-4.48, 4.48, 51.01], [-5.97, 2.19, 50.31], [-4.48, 1.21, 49.46], [-5.97, 0.26, 48.58], [-4.48, 2.51, 47.99], [-5.97, 3.44, 47.09], [-4.48, 4.35, 46.18], [-5.97, 2.11, 45.66], [-4.48, 1.2, 44.75], [-5.97, 0.29, 43.83], [-4.48, 2.54, 43.31], [-5.97, 3.44, 42.4], [-4.48, 4.35, 41.48], [-5.97, 2.11, 40.96], [-4.48, 1.2, 40.05], [-5.96, 0.26, 39.22], [-4.46, 2.5, 38.59], [-5.96, 3.49, 37.76], [-4.45, 4.46, 36.96], [-5.97, 2.22, 36.31], [-4.56, 1.19, 35.44], [-5.98, 0.11, 34.83], [-7.45, 2.76, 52.82], [-8.93, 3.4, 51.84], [-7.45, 4.48, 51.01], [-8.93, 2.19, 50.31], [-7.45, 1.21, 49.46], [-8.93, 0.26, 48.58], [-7.45, 2.51, 47.99], [-8.93, 3.44, 47.09], [-7.45, 4.35, 46.18], [-8.93, 2.11, 45.66], [-7.45, 1.2, 44.75], [-8.93, 0.29, 43.83], [-7.45, 2.54, 43.31], [-8.93, 3.44, 42.4], [-7.45, 4.35, 41.48], [-8.93, 2.11, 40.96], [-7.45, 1.2, 40.05], [-8.95, 0.25, 39.18], [-7.47, 2.5, 38.59], [-8.95, 3.44, 37.69], [-7.48, 4.46, 36.98], [-8.91, 2.19, 36.13], [-7.37, 1.18, 35.47], [-8.66, 0.26, 34.4], [-10.42, 2.76, 52.82], [-0.03, 3.4, 51.84], [-10.42, 4.48, 51.01], [-0.03, 2.19, 50.31], [-10.42, 1.21, 49.46], [-0.03, 0.26, 48.58], [-10.41, 2.51, 47.99], [-0.03, 3.44, 47.09], [-10.41, 4.35, 46.18], [-0.03, 2.11, 45.66], [-10.41, 1.2, 44.75], [-0.03, 0.29, 43.83], [-10.41, 2.54, 43.31], [-0.03, 3.44, 42.4], [-10.41, 4.35, 41.48], [-0.03, 2.11, 40.96], [-10.41, 1.2, 40.05], [-0.03, 0.26, 39.11], [-10.44, 2.49, 38.53], [-0.03, 3.45, 37.58], [-10.39, 4.4, 36.71], [-0.03, 2.16, 36.03], [-10.34, 1.18, 35.17], [-0.02, 0.27, 34.32]], "largest_force_eV_per_A": 0.07}, "run_times": ["structure search with the learned potential PET-MAD and D3 (156 atoms): 308 s on 16 vCPUs (AMD EPYC).", "r²SCAN+rVV10 potentials and edges of a bulk crystal in our DFT code, 2 runs (6 to 8 atoms): 3 to 10 s each on 16 vCPUs (AMD EPYC, Intel Xeon).", "HSE06 band edges of a bulk crystal in our DFT code, 2 runs (6 to 8 atoms): 5 to 8 s each on 16 vCPUs (AMD EPYC, Intel Xeon).", "r²SCAN+rVV10 relaxation of a slab in our DFT code, 3 runs (60 to 156 atoms): 45 to 693 s each on 16 vCPUs (AMD EPYC, Intel Xeon).", "r²SCAN+rVV10 single point of a slab in our DFT code, 3 runs (60 to 156 atoms): 38 to 263 s each on 16 vCPUs (AMD EPYC, Intel Xeon)."]}